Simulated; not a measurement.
{"reaction": "WH2Cp2 + HBr → WHCp2Br + H2", "what": "Protolysis in the gas: the Br of HBr takes the place of H on W, and that leaves with its H.", "abbreviations": {"Cp": "cyclopentadienyl, C5H5"}, "about": "One reaction of two uncharged molecules in the gas. The first is a precursor for atomic layer or chemical vapour deposition, a fragment of one or the product of its earlier exchanges, and the other a co-reactant, etchant, by-product or radical that it may meet. Such reactions run where doses overlap, and are only analogues of those on a surface. The reaction was listed by rule, so the same pair may react faster in another way, and its molecules may never have been made. Each is taken as a monomer, though some, such as BH3 and many of Al's, dimerise. Formulas show which atoms are joined, and no multiple bonds.", "method": {"program": "PySCF 2.15.1, in Gaussian basis sets with density fitting. Elements beyond Kr have scalar-relativistic core potentials, and lighter ones no relativity.", "search": "The learned potential OrbMol-v2 searched each molecule's shapes, conformers and spins. It sought the path from random guesses with the bonds half made, and by drawing the free molecules together, and followed each saddle down on both sides. Isomers of one complex are taken to interconvert freely.", "structures": "The lowest few forms of each molecule and the lowest path's saddles were relaxed in ωB97X-D3(BJ), in def2-TZVP with def2-SVP on C and H. So were that path's intermediates, and the reactants' complex and the deepest one where the potential binds them by over 34 kJ/mol, in one whole spin. That functional also gave the harmonic vibrations (by finite differences), the dipoles, the Mayer bond orders and the Hirshfeld charges, whose free atoms are spherical, spin-restricted Hartree–Fock ones.", "energies": "Single points on those structures in def2-TZVPD, with no counterpoise correction. ωB97M-V is the main method, and each molecule has the spin that is lowest in it. Open shells are unrestricted, and so is a singlet saddle, pair's complex or molecule with a partly filled d shell, where ωB97X-D3(BJ) finds that lower. Those states were tested for stability only in that functional, from which the others start. The d⁰ molecules of Cr, Ru and Os were tested too, unless a doubt says otherwise, but are taken as open shells only where all four functionals prefer that by 8 kJ/mol or more, since exact exchange favours it. Other singlet molecules are restricted and untested. r²SCAN has no exact exchange, and usually puts barriers too low. Spin–orbit coupling is left out, but for the levels of free O, OH and halogen atoms, which are from separate first-order PBE0 runs in our DFT code.", "thermal_terms": "Ideal gases at 1 bar, of rigid rotors with unscaled harmonic vibrations, each in one conformer. The entropy of modes under about 100 cm⁻¹ is damped by Grimme's formula. All the methods share these terms.", "rates": "Transition-state theory from the free reactants over each saddle, with Eckart's tunnelling. That is in series with their meeting, as hard spheres 5 Å across, and with the products' parting, by detailed balance with such a meeting (or for a single product, with its falling apart at kT/h). They're forward rates, in the limit of high pressure, with any complex in a steady state. An error of 10 kJ/mol changes one eightfold at 300 °C. The shared entropies' error can be tenfold too, and isn't in the spread."}, "known_errors": ["Against measurements on small molecules, ωB97M-V missed three of our five marks. Its reaction enthalpies are off by 7 kJ/mol on average (8%) in 27 cases with no transition metal, which passed, and by 20 (24%) in 14 with one, which missed. Its 16 rates of abstraction are off threefold on average, which passed. Its 12 other rates are off twentyfold, and their changes between like cases by 106%, which missed. The worst are its only two of transition metals: Ti(NMe2)4 with NH3 is ten million times too slow, for no known reason, and Fe(CO)4 with H2, which changes spin, 20,000 times too fast. Its 20 activation energies are off by 7 kJ/mol (42%), which missed. In that order CCSD(T), which lacks that Ti case, is off by 6%, 16%, elevenfold, eightfold and 21%. Four more cases have no calculated rate. Nearly all the rates are of silanes and germanes, and none is of Mo, W, Ru, Rh or Ir, nor of an exchange between centres, a silylation, an addition to an oxo or a transfer of O.", "In 47 random cases with a rate, most of them small, a separate search from other random starts gave one over ten times higher in 1 (2%), by 300,000 times, and over ten times lower in 2.", "DFT refines only the potential's lowest saddle for a stage, unless that fails. "], "molecules": {"WH2Cp2": {"spin": "singlet", "reacting_bonds": ["W–H 1.70 Å, order 0.90"], "charges_e": ["W +0.17"], "dipole_D": 1.55, "symmetry_number": 2}, "HBr": {"spin": "singlet", "reacting_bonds": ["H–Br 1.42 Å, order 0.99"], "dipole_D": 0.95, "symmetry_number": 1}, "WHCp2Br": {"spin": "singlet", "reacting_bonds": ["W–Br 2.60 Å, order 0.78"], "charges_e": ["W +0.25"], "dipole_D": 5.21, "symmetry_number": 1}, "H2": {"spin": "singlet", "reacting_bonds": ["H–H 0.76 Å, order 1.00"], "dipole_D": 0.0, "symmetry_number": 2}}, "reaction_enthalpy_at_298_K_kJ_mol": {"ωB97M-V": -68.3, "PW6B95-D3(BJ)": -74.6, "PBE0-D3(BJ)": -67.4, "r²SCAN-D4": -69.8, "range": "7.2 kJ/mol, 10% of their mean size", "signs": "agree"}, "of_which_zero_point_kJ_mol": -5.7, "reaction_entropy_at_298_K_J_mol_K": -24.7, "ωB97M-V_reaction_free_energy_at_1_bar_kJ_mol": {"100 °C": -58.9, "200 °C": -56.5, "300 °C": -54.2, "400 °C": -52.0}, "paths": [{"whole_spin": "singlet", "tries": 208, "path": "The lowest found. A lower one may exist.", "stages": [{"saddle_between": "the reactants' complex and the products' complex, by descents on the potential, whose saddle is like this one", "imaginary_mode_cm-1": "609i", "enthalpy_over_the_free_reactants_at_298_K_kJ_mol": {"ωB97M-V": 92.4, "PW6B95-D3(BJ)": 82.1, "PBE0-D3(BJ)": 89.9, "r²SCAN-D4": 85.6, "range": "10.3 kJ/mol, 12% of their mean size", "signs": "agree"}, "of_which_zero_point_kJ_mol": 2.8, "entropy_at_298_K_J_mol_K": -134.7, "parting": ["W–H 2.37 Å, order 0.17", "H–Br 2.38 Å, order 0.03"], "forming": ["W–Br 3.30 Å, order 0.46", "H–H 0.78 Å, order 0.79"], "other_bonds_between_the_two": ["W–H 2.42 Å, order 0.16"], "charge_on_the_first_reactants_atoms_e": 0.54, "structure_Å": "W 0.00 0.00 0.00; C 0.78 1.29 -1.81; H 1.13 2.31 -1.63; C -0.56 0.90 -2.04; H -1.41 1.57 -2.19; C -0.61 -0.54 -2.06; H -1.48 -1.15 -2.31; C 0.74 -1.00 -1.84; H 1.07 -2.03 -1.89; C 1.59 0.15 -1.67; H 2.65 0.15 -1.43; C 1.21 -1.15 1.60; H 2.29 -1.07 1.65; C 0.30 -0.34 2.31; H 0.59 0.50 2.94; C -1.03 -0.68 1.94; H -1.94 -0.23 2.33; C -0.96 -1.74 0.97; H -1.81 -2.29 0.56; C 0.43 -2.04 0.78; H 0.83 -2.85 0.17; H -0.73 2.12 0.75; H -1.59 0.53 0.02; Br 2.38 2.01 1.07; H 0.03 2.25 0.89"}], "lowest_complexes_found": [{"what": "the reactants' complex", "enthalpy_over_the_free_reactants_at_298_K_kJ_mol": {"ωB97M-V": -33.6, "PW6B95-D3(BJ)": -35.0, "PBE0-D3(BJ)": -41.3, "r²SCAN-D4": -39.4, "range": "7.7 kJ/mol, 21% of their mean size", "signs": "agree"}, "entropy_at_298_K_J_mol_K": -131.1, "parting": ["W–H 1.71 Å, order 0.84", "H–Br 1.47 Å, order 0.83"], "forming": ["W–Br 4.04 Å, order 0.06", "H–H 1.64 Å, order 0.04"], "charge_on_the_first_reactants_atoms_e": 0.11}]}], "rates": {"°C": [100, 200, 300, 400], "log10_rate_constant_cm3_per_molecule_and_s": {"ωB97M-V": [-26.3, -23.5, -21.6, -20.2], "PW6B95-D3(BJ)": [-24.9, -22.3, -20.6, -19.4], "PBE0-D3(BJ)": [-26.0, -23.2, -21.3, -20.0], "r²SCAN-D4": [-25.4, -22.7, -20.9, -19.7], "range": [1.4, 1.2, 1.0, 0.8]}, "ωB97M-V_log10_chance_per_collision": [-16.8, -13.9, -12.1, -10.8], "ωB97M-V_limited_at_300_°C_by": "a saddle", "ωB97M-V_tunnelling_factor_at_the_highest_saddle": [1.3, 1.2, 1.1, 1.1]}, "run_times": ["search over shapes, conformers and spins, with the learned potential OrbMol-v2, 4 runs (2 to 23 atoms): 12 to 283 s each on 4 vCPUs (AMD EPYC, Intel Xeon).", "ωB97X-D3(BJ) relaxations and vibrations, and single points in four functionals, in PySCF, 2 runs (23 atoms): 2,770 to 6,274 s each on 8 vCPUs (AMD EPYC, Intel Xeon).", "ωB97X-D3(BJ) relaxations and vibrations, and single points in four functionals, in PySCF, 2 runs (2 atoms): 8 to 10 s each on 4 vCPUs (AMD EPYC).", "search for a reaction's path, with the learned potential OrbMol-v2, 2 runs (25 atoms): 1,493 to 1,684 s each on 16 vCPUs (AMD EPYC).", "ωB97X-D3(BJ) saddle search and vibrations, and single points in four functionals, in PySCF (25 atoms): 3,804 s on 16 vCPUs (Intel Xeon).", "ωB97X-D3(BJ) relaxation of a complex, its vibrations, and single points in four functionals, in PySCF (25 atoms): 4,181 s on 16 vCPUs (Intel Xeon)."]}